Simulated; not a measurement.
{"material": "P4/mmm TiAlN₂(001) [rock salt (100)] on R-3m NaHF₂(11-20)", "family": "metals on semiconductors and insulators", "design": {"substrate": "NaHF2", "film": "TiAlN2", "fit": 1}, "method": "One abrupt interface between two stoichiometric slabs in vacuum, at 0 K, with the film strained to the substrate. Indices are on the axes of each space group's standard setting. Each crystal was relaxed beforehand in r²SCAN+rVV10 in VASP. The learned potential PET-MAD ranked its faces and endings, and with D3 chose the arrangement, and but for magnetic metals and some other magnets set the film's thinning and inner displacements and each slab's far face, which DFT holds as they are. r²SCAN+rVV10 in our DFT code (PAW, 480 eV, dipole correction) relaxed up to 6 Å on each side of the interface, and the same atoms of each slab alone, for up to three pairs of endings. The values are those of the pair with the highest work of separation less the cost of its two cuts, which is the potential's less what the bare slabs gain in DFT. Band edges are those of the unstrained bulk crystals in HSE06, plus any spin–orbit shift from r²SCAN in VASP, lined up by the atoms' potentials in each slab's middle, and followed to the interface along any field there.", "check_against_measurements": {"summary": "The barriers were compared with published measurements on 249 pairs, whatever face was measured and with a pair's two barriers related by its measured gap, and were 0.45 eV off for electrons and 0.53 for holes (root mean square), with the largest misses on wide gaps. Their differences between two substrates under one metal beat predicting none, though for electrons only narrowly without the gaps of over 5 eV, but those between two metals on one substrate didn't: they were 0.44 eV off against 0.38, though 70% of those measured at 0.2 eV or more had the right sign. The works were compared with those of 62 pairs, mostly from liquid drops on ceramics or glass and then raised by 28% (the median by which the solid metals' calculated surface energies exceed their liquids' measured surface tensions), and were 0.76 J/m² too high on average, most of all on nitrides, SiC and diamond, and their differences were worse than predicting none (1.04 against 0.54 J/m²). The dipole is unchecked. Where two metals' barriers were calculated to differ by 0.65 eV or more, the measured difference was typically a third of that, so a ranking of metals is the calculation's, and may not hold in real contacts. The 25 electron barriers that were calculated at 0.6 eV or less, with 1.5 eV or more for holes, were 0.5 eV too low on average. About a fifth of the library was added after this comparison: most of its magnets, ordered alloys and semimetals, every crystal of over 24 atoms, and those with Pr, Nd or a noble gas. Eleven electron barriers with those metals, seven of them Cr's, were then 0.77 eV off, or 0.43 without Cr on BN, which was 2.2 eV too low. Three more were stopped unfinished.", "properties": {"electron barrier": {"bar": "missed, with an error in a change of substrate of 0.63 eV, against a bar of 0.40 and 1.31 for predicting no change", "least_change_taken_as_resolved": "0.65 eV"}, "hole barrier": {"bar": "missed, with an error in a change of substrate of 0.80 eV, against a bar of 0.40 and 1.71 for predicting no change", "least_change_taken_as_resolved": "0.8 eV"}}, "failed": {"a barrier's change between two metals on one substrate": "an error of 0.44 eV, against a bar of 0.40 and 0.38 for predicting no change", "work of separation": "an error in a change of 1.04 J/m², against a bar of 0.45 and 0.54 for predicting no change"}}, "known_limit": "Against measurements of liquid metals on crystals with a gap, this method's works of separation did worse than predicting no change. They are those of ideal, clean faces, and can be many times the measured ones, above all on diamond, SiC and nitrides. Our DFT code often warns that a k-mesh, which is shifted off Γ, lacks the crystal's symmetry. For 107 bulk crystals with that warning, the HSE06 gaps were within 0.1 eV of VASP's. Its effect on the slabs is untested.", "warnings": ["Under this face, TiAlN₂'s ordered cell has planes with unlike shares of Al and Ti, where a random alloy's are alike. So its bare levels and the values belong to this ordering and ending, and needn't be the alloy's.", "TiAlN₂ is a small ordered cell, which stands for a crystal whose mixed atoms are usually disordered.", "Nothing tests how far the two crystals would react in time, or whether this interface could be grown. Other faces, endings or oxygen contents can give very different values."], "caution": "Some of these results are doubtful; see the notes after them.", "substrate": {"formula": "NaHF2", "space_group": "R-3m", "lattice_lengths_A": [3.359, 3.359, 13.72], "face": "(11-20)", "cells_in_the_ending": 1, "outer_planes_before_relaxing": "NaHF₂, NaHF₂ at 1.7 Å", "on_the_relaxed_bare_face": "each element's outermost atom lies at a depth of 0.0 Å for H, 0.0 Å for F and 0.1 Å for Na", "hse06_gap_eV": 9.41, "r2scan_rvv10_gap_without_spin_orbit_coupling_eV": 7.84, "spin_orbit_coupling_included": false, "bare_ionisation_energy_eV": 9.72, "bare_electron_affinity_eV": 0.31}, "film": {"formula": "TiAlN2", "space_group": "P4/mmm", "lattice_lengths_A": [2.923, 2.923, 4.207], "face": "(001)", "cells_in_the_ending": 1, "outer_planes_before_relaxing": "AlN, TiN at 2.1 Å", "on_the_relaxed_bare_face": "each element's outermost atom lies at a depth of 0.0 Å for N, 0.1 Å for Al and 2.1 Å for Ti", "note": "The lattice lengths are the unstrained crystal's, and the bare levels the strained film's.", "bare_work_function_eV": 2.72}, "fit": "9 cells of TiAlN₂(001) on 3 of NaHF₂(11-20), with [100] along [4-40-1], in 79.8 Å² and 240 atoms; the film is strained by +2.7% and +1.1% in the plane and −1.0% along its normal", "values": {"electron_barrier_eV": 1.08, "hole_barrier_eV": 8.33, "work_of_separation_J_per_m2": 1.16, "shortest_distance_across_A": 1.02, "interface_dipole_eV": 1.33}, "standard_errors": {}, "definitions": {"electron_barrier_eV": "The substrate's conduction edge less the Fermi level.", "hole_barrier_eV": "The Fermi level less the substrate's valence edge.", "work_of_separation_J_per_m2": "The energy to part the interface into two relaxed slabs, with the film still strained.", "shortest_distance_across_A": "The shortest distance between an atom of the substrate and one of the film.", "interface_dipole_eV": "How far joining raises the film's levels against the substrate's, from where a common vacuum level puts them."}, "search": ["the learned potential PET-MAD, with D3's dispersion, relaxed 32 placings of 2 pairs of endings, and has a work of separation of 1.30 J/m² for this one", "NaHF₂ ends, before relaxing and in one cell of its face, in NaHF₂, NaHF₂ at 1.7 Å", "TiAlN₂ ends, before relaxing and in one cell of its face, in AlN, TiN at 2.1 Å", "TiAlN₂'s indices are on its ordered cell's axes, and its (001) is the (100) face of its parent rock salt"], "other_endings": ["in the same DFT with TiAlN₂ ending in TiN, AlN at 2.1 Å, which ranks 0.57 J/m² behind: electron barrier 0.76 eV, hole barrier 8.65 eV, dipole +0.67 eV and work of separation 0.57 J/m², with a bare work function of 1.75 eV for TiAlN₂ and Ti–F nearest across (its joined cell's furthest atom, of F, moved 0.48 Å)"], "bonding": "shortest distance across 1.02 Å (N–H, the film's atom first); contacts within 1.17 times their covalent radii and 0.7 Å of both atoms' shortest: N–H 1.3 per nm² at 1.02 Å, Al–F 5.0 per nm² at 1.77–1.89 Å, N–Na 3.8 per nm² at 2.43–2.48 Å, Al–Na 3.8 per nm² at 3.06–3.16 Å", "structure": {"cell_A": [[-7.239, 5.356, 0.0], [-7.664, -5.356, 0.0], [0.0, 0.0, 43.2]], "symbols": "Na H F F Na H F F Na H F F Na H F F Na H F F Na H F F Na H F F Na H F F Na H F F Na H F F Na H F F Na H F F Na H F F Na H F F Na H F F Na H F F Na H F F Na H F F Na H F F Na H F F Na H F F Na H F F Na H F F Na H F F Na H F F Na H F F Na H F F Na H F F Na H F F Na H F F Na H F F Na H F F Na H F F Ti N Al N Ti N Al N Ti N Al N Ti N Al N Ti N Al N Ti N Al N Ti N Al N Ti N Al N Ti N Al N Ti N Al N Ti N Al N Ti N Al N Ti N Al N Ti N Al N Ti N Al N Ti N Al N Ti N Al N Ti N Al N Ti N Al N Ti N Al N Ti N Al N Ti N Al N Ti N Al N Ti N Al N Ti N Al N Ti N Al N Ti N Al N", "substrate_atoms": 132, "positions_from_the_learned_potential_A": [[-9.93, 0.0, 6.92], [-8.58, 2.68, 6.8], [-7.59, 3.24, 6.82], [-9.57, 2.13, 6.82], [-11.07, 2.68, 8.45], [-7.45, 0.0, 8.57], [-6.41, 0.45, 8.55], [-3.52, -0.44, 8.55], [-9.93, 0.0, 10.25], [-8.59, 2.68, 10.21], [-7.53, 3.11, 10.21], [-9.63, 2.25, 10.21], [-3.83, -2.68, 11.94], [-7.45, 0.0, 11.94], [-6.41, 0.44, 11.94], [-3.53, -0.44, 11.94], [-9.94, 0.0, 13.62], [-8.59, 2.68, 13.62], [-7.54, 3.12, 13.62], [-9.63, 2.23, 13.62], [-3.83, -2.68, 15.3], [-7.45, 0.0, 15.3], [-6.41, 0.44, 15.3], [-3.53, -0.44, 15.3], [-9.94, 0.0, 16.98], [-8.59, 2.68, 16.98], [-7.54, 3.12, 16.98], [-9.63, 2.23, 16.98], [-3.83, -2.68, 18.66], [-7.45, 0.0, 18.66], [-6.41, 0.44, 18.66], [-3.53, -0.44, 18.66], [-9.9, 0.01, 20.3], [-8.57, 2.7, 20.45], [-7.53, 3.16, 20.46], [-9.61, 2.26, 20.49], [-3.82, -2.58, 22.12], [-7.45, 0.08, 22.0], [-6.44, 0.59, 21.92], [-3.56, -0.38, 22.21], [-9.93, 0.19, 23.64], [-8.37, 2.59, 25.02], [-6.42, 2.88, 24.16], [-10.35, 2.3, 24.21], [-4.96, 0.0, 6.92], [-11.28, -2.67, 6.8], [-10.29, -2.12, 6.82], [-4.6, 2.13, 6.82], [-6.1, 2.68, 8.45], [-2.48, 0.0, 8.57], [-1.44, 0.45, 8.55], [-13.45, -0.44, 8.55], [-4.97, 0.0, 10.25], [-11.28, -2.68, 10.21], [-10.23, -2.25, 10.21], [-4.67, 2.25, 10.21], [-6.1, 2.68, 11.94], [-2.48, 0.0, 11.94], [-1.44, 0.44, 11.94], [-13.46, -0.44, 11.94], [-4.97, 0.0, 13.62], [-11.28, -2.68, 13.62], [-10.24, -2.23, 13.62], [-4.67, 2.23, 13.62], [-6.1, 2.68, 15.3], [-2.48, 0.0, 15.3], [-1.44, 0.44, 15.3], [-13.46, -0.44, 15.3], [-4.97, 0.0, 16.98], [-11.28, -2.68, 16.98], [-10.24, -2.23, 16.98], [-4.67, 2.23, 16.98], [-6.1, 2.68, 18.66], [-2.48, 0.0, 18.66], [-1.44, 0.44, 18.66], [-13.46, -0.44, 18.66], [-4.94, 0.0, 20.29], [-11.18, -2.69, 20.35], [-10.16, -2.23, 20.49], [-4.56, 2.22, 20.24], [-5.89, 2.76, 21.9], [-2.5, -0.01, 22.26], [-1.4, 0.35, 22.3], [-13.39, -0.4, 21.9], [-5.13, 0.47, 23.63], [-10.95, -2.58, 23.64], [-9.84, -1.96, 24.18], [-3.93, 2.29, 23.06], [-7.66, -5.35, 6.92], [-6.31, -2.67, 6.8], [-5.32, -2.12, 6.82], [-7.3, -3.23, 6.82], [-8.79, -2.68, 8.45], [-12.42, 0.0, 8.57], [-11.38, 0.45, 8.55], [-8.48, -0.44, 8.55], [-7.66, -5.36, 10.25], [-6.31, -2.68, 10.21], [-5.26, -2.25, 10.21], [-7.36, -3.11, 10.21], [-8.8, -2.68, 11.94], [-12.42, 0.0, 11.94], [-11.37, 0.44, 11.94], [-8.5, -0.44, 11.94], [-7.66, -5.36, 13.62], [-6.32, -2.68, 13.62], [-5.27, -2.23, 13.62], [-7.36, -3.12, 13.62], [-8.8, -2.68, 15.3], [-12.42, 0.0, 15.3], [-11.37, 0.44, 15.3], [-8.5, -0.44, 15.3], [-7.66, -5.36, 16.98], [-6.32, -2.68, 16.98], [-5.27, -2.23, 16.98], [-7.36, -3.12, 16.98], [-8.8, -2.68, 18.66], [-12.42, 0.0, 18.66], [-11.37, 0.44, 18.66], [-8.5, -0.44, 18.66], [-7.7, -5.32, 20.3], [-6.32, -2.67, 20.48], [-5.27, -2.22, 20.48], [-7.36, -3.11, 20.51], [-8.78, -2.72, 22.19], [-12.35, 0.08, 21.94], [-11.34, 0.53, 22.02], [-8.45, -0.43, 22.12], [-6.97, 5.08, 23.65], [-6.46, -2.48, 24.1], [-5.78, -1.6, 24.15], [-7.21, -3.4, 24.13], [-5.96, 0.78, 36.36], [-5.63, -1.3, 36.4], [-5.62, -1.3, 34.37], [-5.96, 0.78, 34.37], [-5.96, 0.78, 32.32], [-5.62, -1.3, 32.32], [-5.62, -1.31, 30.26], [-5.96, 0.78, 30.26], [-5.95, 0.79, 28.21], [-5.62, -1.3, 28.22], [-5.62, -1.3, 26.12], [-5.92, 0.73, 26.07], [-11.87, -2.2, 36.36], [-3.88, 1.08, 36.4], [-3.87, 1.08, 34.37], [-11.87, -2.2, 34.37], [-11.87, -2.2, 32.32], [-3.87, 1.08, 32.32], [-3.88, 1.08, 30.27], [-11.88, -2.19, 30.27], [-11.88, -2.19, 28.21], [-3.87, 1.08, 28.25], [-3.85, 1.07, 26.28], [-11.88, -2.2, 26.11], [-10.12, 0.18, 36.36], [-9.79, -1.9, 36.4], [-9.79, -1.9, 34.37], [-10.12, 0.18, 34.37], [-10.12, 0.18, 32.32], [-9.79, -1.9, 32.32], [-9.79, -1.89, 30.27], [-10.12, 0.19, 30.26], [-10.12, 0.18, 28.19], [-9.8, -1.89, 28.24], [-9.81, -1.92, 26.02], [-10.13, 0.16, 26.09], [-8.37, 2.56, 36.36], [-8.04, 0.48, 36.4], [-8.04, 0.48, 34.37], [-8.37, 2.56, 34.37], [-8.37, 2.56, 32.32], [-8.04, 0.48, 32.32], [-8.04, 0.48, 30.26], [-8.37, 2.56, 30.24], [-8.37, 2.57, 28.2], [-8.03, 0.48, 28.22], [-8.0, 0.38, 26.26], [-8.34, 2.47, 26.04], [-14.29, -0.41, 36.36], [-6.29, 2.86, 36.4], [-6.29, 2.86, 34.37], [-14.28, -0.41, 34.37], [-14.28, -0.41, 32.32], [-6.29, 2.86, 32.32], [-6.29, 2.87, 30.26], [-14.29, -0.41, 30.26], [-14.29, -0.42, 28.19], [-6.29, 2.86, 28.2], [-6.18, 2.83, 25.95], [-14.34, -0.35, 26.06], [-5.3, -3.39, 36.36], [-12.2, -0.11, 36.4], [-12.2, -0.11, 34.37], [-5.29, -3.39, 34.37], [-5.29, -3.39, 32.32], [-12.2, -0.11, 32.32], [-12.2, -0.11, 30.27], [-5.29, -3.39, 30.27], [-5.29, -3.38, 28.2], [-12.21, -0.11, 28.23], [-12.2, -0.11, 26.24], [-5.29, -3.42, 26.14], [-3.55, -1.01, 36.36], [-10.45, 2.27, 36.4], [-10.45, 2.27, 34.37], [-3.54, -1.01, 34.37], [-3.54, -1.01, 32.32], [-10.45, 2.27, 32.32], [-10.45, 2.26, 30.26], [-3.54, -1.01, 30.27], [-3.55, -1.04, 28.21], [-10.45, 2.26, 28.2], [-10.55, 2.26, 25.99], [-3.53, -0.95, 26.11], [-9.46, -3.98, 36.36], [-1.46, -0.71, 36.4], [-1.46, -0.71, 34.37], [-9.46, -3.98, 34.37], [-9.46, -3.98, 32.32], [-1.46, -0.71, 32.32], [-1.46, -0.71, 30.26], [-9.46, -3.98, 30.27], [-9.45, -3.94, 28.24], [-1.47, -0.7, 28.22], [-1.52, -0.55, 26.26], [-9.49, -3.97, 26.12], [-7.71, -1.6, 36.36], [-7.38, -3.69, 36.4], [-7.37, -3.68, 34.37], [-7.71, -1.6, 34.37], [-7.71, -1.6, 32.32], [-7.37, -3.68, 32.32], [-7.37, -3.69, 30.27], [-7.7, -1.6, 30.27], [-7.71, -1.62, 28.21], [-7.37, -3.68, 28.22], [-7.36, -3.65, 26.08], [-7.71, -1.58, 26.15]], "relaxed_positions_A": [[-9.93, 0.0, 6.92], [-8.58, 2.68, 6.8], [-7.59, 3.24, 6.82], [-9.57, 2.13, 6.82], [-11.07, 2.68, 8.45], [-7.45, 0.0, 8.57], [-6.41, 0.45, 8.55], [-3.52, -0.44, 8.55], [-9.93, 0.0, 10.25], [-8.59, 2.68, 10.21], [-7.53, 3.11, 10.21], [-9.63, 2.25, 10.21], [-3.83, -2.68, 11.94], [-7.45, 0.0, 11.94], [-6.41, 0.44, 11.94], [-3.53, -0.44, 11.94], [-9.94, 0.0, 13.62], [-8.59, 2.68, 13.62], [-7.54, 3.12, 13.62], [-9.63, 2.23, 13.62], [-3.83, -2.68, 15.3], [-7.45, 0.0, 15.3], [-6.41, 0.44, 15.3], [-3.53, -0.44, 15.3], [-9.94, 0.0, 16.98], [-8.59, 2.68, 16.98], [-7.54, 3.12, 16.98], [-9.63, 2.23, 16.98], [-3.83, -2.68, 18.66], [-7.45, 0.0, 18.66], [-6.41, 0.44, 18.66], [-3.53, -0.44, 18.66], [-9.87, -0.0, 20.35], [-8.56, 2.68, 20.42], [-7.5, 3.11, 20.42], [-9.61, 2.26, 20.41], [-3.92, -2.66, 22.08], [-7.4, 0.05, 22.03], [-6.36, 0.52, 21.96], [-3.46, -0.5, 21.97], [-9.93, 0.23, 23.67], [-8.41, 2.59, 25.16], [-6.29, 2.91, 24.02], [-10.4, 2.33, 24.16], [-4.96, 0.0, 6.92], [-11.28, -2.67, 6.8], [-10.29, -2.12, 6.82], [-4.6, 2.13, 6.82], [-6.1, 2.68, 8.45], [-2.48, 0.0, 8.57], [-1.44, 0.45, 8.55], [-13.45, -0.44, 8.55], [-4.97, 0.0, 10.25], [-11.28, -2.68, 10.21], [-10.23, -2.25, 10.21], [-4.67, 2.25, 10.21], [-6.1, 2.68, 11.94], [-2.48, 0.0, 11.94], [-1.44, 0.44, 11.94], [-13.46, -0.44, 11.94], [-4.97, 0.0, 13.62], [-11.28, -2.68, 13.62], [-10.24, -2.23, 13.62], [-4.67, 2.23, 13.62], [-6.1, 2.68, 15.3], [-2.48, 0.0, 15.3], [-1.44, 0.44, 15.3], [-13.46, -0.44, 15.3], [-4.97, 0.0, 16.98], [-11.28, -2.68, 16.98], [-10.24, -2.23, 16.98], [-4.67, 2.23, 16.98], [-6.1, 2.68, 18.66], [-2.48, 0.0, 18.66], [-1.44, 0.44, 18.66], [-13.46, -0.44, 18.66], [-4.94, -0.03, 20.32], [-11.15, -2.71, 20.33], [-10.14, -2.25, 20.47], [-4.53, 2.2, 20.17], [-5.81, 2.67, 21.92], [-2.41, -0.08, 22.08], [-1.35, 0.32, 22.18], [-13.38, -0.45, 21.89], [-4.89, 0.04, 23.62], [-10.96, -2.72, 23.64], [-9.97, -1.91, 24.17], [-3.83, 2.02, 23.07], [-7.66, -5.35, 6.92], [-6.31, -2.67, 6.8], [-5.32, -2.12, 6.82], [-7.3, -3.23, 6.82], [-8.79, -2.68, 8.45], [-12.42, 0.0, 8.57], [-11.38, 0.45, 8.55], [-8.48, -0.44, 8.55], [-7.66, -5.36, 10.25], [-6.31, -2.68, 10.21], [-5.26, -2.25, 10.21], [-7.36, -3.11, 10.21], [-8.8, -2.68, 11.94], [-12.42, 0.0, 11.94], [-11.37, 0.44, 11.94], [-8.5, -0.44, 11.94], [-7.66, -5.36, 13.62], [-6.32, -2.68, 13.62], [-5.27, -2.23, 13.62], [-7.36, -3.12, 13.62], [-8.8, -2.68, 15.3], [-12.42, 0.0, 15.3], [-11.37, 0.44, 15.3], [-8.5, -0.44, 15.3], [-7.66, -5.36, 16.98], [-6.32, -2.68, 16.98], [-5.27, -2.23, 16.98], [-7.36, -3.12, 16.98], [-8.8, -2.68, 18.66], [-12.42, 0.0, 18.66], [-11.37, 0.44, 18.66], [-8.5, -0.44, 18.66], [-7.69, -5.35, 20.34], [-6.35, -2.68, 20.38], [-5.29, -2.26, 20.3], [-7.39, -3.11, 20.46], [-8.76, -2.71, 22.29], [-12.36, 0.01, 21.93], [-11.32, 0.47, 21.98], [-8.44, -0.39, 22.1], [-7.0, 5.04, 23.68], [-6.43, -2.62, 23.66], [-5.81, -1.99, 23.19], [-7.43, -3.43, 24.09], [-6.02, 0.84, 36.45], [-5.69, -1.24, 36.49], [-5.68, -1.24, 34.47], [-6.02, 0.85, 34.47], [-6.01, 0.85, 32.41], [-5.68, -1.24, 32.41], [-5.68, -1.23, 30.33], [-6.0, 0.83, 30.34], [-6.0, 0.87, 28.27], [-5.68, -1.22, 28.29], [-5.95, -1.21, 26.32], [-5.55, 0.61, 25.94], [-11.93, -2.13, 36.45], [-3.94, 1.14, 36.49], [-3.93, 1.14, 34.47], [-11.93, -2.13, 34.47], [-11.93, -2.13, 32.41], [-3.93, 1.14, 32.41], [-3.92, 1.13, 30.33], [-11.93, -2.13, 30.34], [-11.99, -2.17, 28.24], [-3.89, 1.1, 28.29], [-3.73, 0.86, 26.33], [-12.0, -2.1, 26.12], [-10.18, 0.25, 36.45], [-9.85, -1.83, 36.49], [-9.84, -1.83, 34.47], [-10.18, 0.25, 34.47], [-10.18, 0.25, 32.41], [-9.85, -1.83, 32.41], [-9.88, -1.82, 30.35], [-10.2, 0.25, 30.35], [-10.25, 0.28, 28.28], [-9.9, -1.82, 28.28], [-9.98, -1.93, 26.05], [-10.35, 0.3, 26.09], [-8.43, 2.63, 36.45], [-8.1, 0.55, 36.49], [-8.09, 0.55, 34.47], [-8.43, 2.63, 34.47], [-8.43, 2.63, 32.41], [-8.1, 0.55, 32.41], [-8.11, 0.55, 30.33], [-8.42, 2.62, 30.33], [-8.36, 2.61, 28.24], [-8.12, 0.54, 28.27], [-8.42, 0.4, 26.34], [-7.96, 2.21, 25.99], [-14.34, -0.35, 36.45], [-6.35, 2.93, 36.49], [-6.34, 2.93, 34.47], [-14.34, -0.34, 34.47], [-14.34, -0.34, 32.41], [-6.35, 2.93, 32.41], [-6.33, 2.92, 30.35], [-14.33, -0.33, 30.35], [-14.33, -0.36, 28.27], [-6.34, 2.92, 28.36], [-6.04, 2.42, 25.7], [-14.39, -0.1, 26.09], [-5.35, -3.32, 36.45], [-12.26, -0.05, 36.49], [-12.26, -0.05, 34.47], [-5.35, -3.32, 34.47], [-5.35, -3.32, 32.41], [-12.26, -0.05, 32.41], [-12.28, -0.05, 30.34], [-5.36, -3.31, 30.34], [-5.39, -3.28, 28.26], [-12.29, -0.03, 28.25], [-12.35, -0.19, 26.29], [-5.46, -3.07, 26.1], [-3.6, -0.94, 36.45], [-10.51, 2.33, 36.49], [-10.51, 2.33, 34.47], [-3.6, -0.94, 34.47], [-3.6, -0.94, 32.41], [-10.51, 2.33, 32.41], [-10.51, 2.33, 30.34], [-3.58, -0.95, 30.34], [-3.53, -1.03, 28.28], [-10.51, 2.32, 28.29], [-10.83, 2.42, 25.9], [-3.16, -1.04, 26.11], [-9.52, -3.92, 36.45], [-1.52, -0.64, 36.49], [-1.52, -0.64, 34.47], [-9.52, -3.92, 34.47], [-9.51, -3.92, 32.41], [-1.52, -0.64, 32.41], [-1.5, -0.65, 30.34], [-9.51, -3.91, 30.36], [-9.47, -3.84, 28.32], [-1.48, -0.64, 28.31], [-1.39, -0.38, 26.36], [-9.55, -3.86, 26.16], [-7.77, -1.54, 36.45], [-7.44, -3.62, 36.49], [-7.43, -3.62, 34.47], [-7.77, -1.53, 34.47], [-7.76, -1.53, 32.41], [-7.43, -3.62, 32.41], [-7.43, -3.61, 30.36], [-7.78, -1.51, 30.36], [-7.83, -1.55, 28.32], [-7.44, -3.59, 28.33], [-7.43, -3.5, 25.98], [-7.88, -1.44, 26.13]], "largest_force_eV_per_A": 0.067}, "notes_on_the_results": {"warnings": ["The joined cell has rearranged, moving an atom of H in NaHF₂ by 1.5 Å, and another search could end elsewhere.", "The crystals have begun to react or mix, and the values include that. These atoms have lost at least half of their shortest bonds to their own crystal, and are bonded to the other: 1 H of NaHF₂ (from F to N) and 2 F of NaHF₂ (from H to Al)."]}, "run_times": ["structure search with the learned potential PET-MAD and D3 (240 atoms): 852 s on 16 vCPUs (AMD EPYC).", "r²SCAN+rVV10 potentials and edges of a bulk crystal in our DFT code (4 atoms): 4 s on 16 vCPUs (AMD EPYC).", "HSE06 band edges of a bulk crystal in our DFT code (4 atoms): 9 s on 16 vCPUs (Intel Xeon).", "r²SCAN+rVV10 relaxation of a slab in our DFT code, 5 runs (108 to 240 atoms): 35 to 634 s each on 16 vCPUs (AMD EPYC).", "r²SCAN+rVV10 single point of a slab in our DFT code, 5 runs (108 to 240 atoms): 33 to 335 s each on 16 vCPUs (AMD EPYC, Intel Xeon)."]}